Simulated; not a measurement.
{"title": "On AlN(0001), with three F for every four top Al atoms, one Al atom takes 2 C₂H₅ in exchange for the surface's halide", "sort": "ligand exchange", "series": [{"series": "On fluorides and fluorinated surfaces, a metal atom takes 2 C₂H₅ in exchange for the surface's halide", "what_changes": "the surface", "here": "AlN(0001), with three F for every four top Al atoms"}, {"series": "On AlN(0001), with three F for every four top Al atoms, one Al atom takes 2 of an anionic ligand in exchange for the surface's halide", "what_changes": "the ligand", "here": "C₂H₅"}, {"series": "On AlN(0001), with three F for every four top Al atoms, one Al atom takes one C₂H₅ after another", "what_changes": "their number", "here": 2}], "method": "The structures were to be converged with r²SCAN+rVV10 on a slab, in the DFT code, after any search for them with a learned potential.", "no_result": "In 144 relaxations, from the site as it was prepared, the potential found no minimum for the Al atom with 2 C₂H₅ on it, or for a state on the way to it. Most often a ligand was no longer bonded to the reacting atom.", "run_times": ["r²SCAN+rVV10 relaxation, with the learned potential PET-MAD choosing the steps, 5 runs (152 to 158 atoms): 116 to 183 s each on 16 vCPUs (AMD EPYC).", "r²SCAN+rVV10 single point, with a search for lower electronic states, 5 runs (152 to 158 atoms): 167 to 303 s each on 16 vCPUs (AMD EPYC, AMD EPYC 9755, Intel Xeon 6975P-C).", "search for low forms with the learned potential PET-MAD and D3(BJ), 3 runs (152 to 158 atoms): 903 to 3,574 s each on 16 vCPUs (AMD EPYC, Intel Xeon).", "rev-vdW-DF2 single point, with a search for lower electronic states, 2 runs (152 to 158 atoms): 186 to 305 s each on 16 vCPUs (AMD EPYC 9755, Intel Xeon).", "RPBE single point, with a search for lower electronic states, 2 runs (152 to 158 atoms): 88 to 114 s each on 16 vCPUs (AMD EPYC).", "HSE06-D3(BJ) single point, with a search for lower electronic states (152 atoms): 786 s on 16 vCPUs (AMD EPYC).", "ωB97M-V single point, with a search for lower electronic states (152 atoms): 5,184 s on 16 vCPUs (Intel Xeon).", "a run of the DFT code that needed more memory, 2 runs (152 to 158 atoms): 681 to 1,570 s each on 16 vCPUs (Intel Xeon).", "r²SCAN+rVV10 single point, with a search for lower electronic states, 2 runs (152 to 158 atoms): 235 to 312 s each on 32 vCPUs (AMD EPYC, Intel Xeon).", "HSE06-D3(BJ) single point, with a search for lower electronic states (158 atoms): 30 s on one H100.", "ωB97M-V single point, with a search for lower electronic states (158 atoms): 80 s on one H100.", "search for a molecule's low forms with the learned potential OrbMol-v2, 4 runs (2 to 15 atoms): 11 to 43 s each on 8 vCPUs (AMD EPYC, Intel Xeon).", "r²SCAN+rVV10 relaxation of a molecule in the DFT code, with the learned potential OrbMol-v2 choosing the steps, 4 runs (2 to 15 atoms): 12 to 21 s each on 16 vCPUs (AMD EPYC).", "r²SCAN+rVV10 single point of a molecule in the DFT code, with a search for lower electronic states, 8 runs (2 to 15 atoms): 27 to 157 s each on 8 vCPUs (AMD EPYC, AMD EPYC 9755, Intel Xeon).", "rev-vdW-DF2 single point of a molecule in the DFT code, with a search for lower electronic states, 4 runs (2 to 15 atoms): 18 to 36 s each on 8 vCPUs (AMD EPYC).", "RPBE single point of a molecule in the DFT code, with a search for lower electronic states, 4 runs (2 to 15 atoms): 9 to 18 s each on 8 vCPUs (AMD EPYC).", "HSE06-D3(BJ) single point of a molecule in the DFT code, with a search for lower electronic states, 2 runs (2 to 8 atoms): 19 to 24 s each on 8 vCPUs (AMD EPYC).", "ωB97M-V single point of a molecule in the DFT code, with a search for lower electronic states, 2 runs (2 to 8 atoms): 65 to 66 s each on 8 vCPUs (AMD EPYC).", "HSE06-D3(BJ) single point of a molecule in the DFT code, with a search for lower electronic states, 2 runs (9 to 15 atoms): 10 to 13 s each on one H200.", "ωB97M-V single point of a molecule in the DFT code, with a search for lower electronic states, 2 runs (9 to 15 atoms): 15 to 20 s each on one H200."]}